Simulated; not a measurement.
{"formula": "CsGaTiO4", "space_group": "Cm", "property": "Bader charges", "method": {"name": "r²SCAN, with Bader's analysis of the density", "program": "our DFT code", "known_error": "In our tests on over 100 crystals, our DFT code's and VASP's mean charges of an element differed by 0.01 e in the median, and by about 0.3 e at most, in perchlorates, where our DFT code's match a calculation with all the electrons."}, "notes": ["Sites are numbered by element in the order of the structure's list, and are given only where an element's atoms differ by 0.05 e or more.", "A Bader charge is not an oxidation state: in a salt it's usually smaller, and in an alloy it also counts how the atoms share the space.", "Our own script averages the atoms' charges, and gives any maximum of the density on a bond between two like atoms of a non-metal or metalloid to those atoms.", "The remaining notes are on the crystal's structure and ground state.", "In a wide-gap oxide of Ti, V, Nb, Ta, Mo or W, the gap in r²SCAN is typically 0 to 15% below the measured edge of absorption, by our tests."], "caution": "The crystal's structure or ground state is in some doubt; see the notes after the results.", "structure": {"cell": {"a": 11.415, "b": 9.436, "c": 5.694, "beta": 120.33}, "sites": [["Cs", "2a", 0, 0, 0], ["Cs", "2a", 0.4207, 0, 0.9087], ["Ga", "4b", 0.1251, 0.312, 0.6321], ["Ti", "4b", 0.293, 0.3073, 0.3043], ["O", "2a", 0.6005, 0, 0.6004], ["O", "2a", 0.7798, 0, 0.2951], ["O", "4b", 0.171, 0.2374, 0.3896], ["O", "4b", 0.2551, 0.2468, 0.9726], ["O", "4b", 0.4624, 0.2635, 0.5661]], "relaxed_in": "r²SCAN", "starting_structure": "a guess, made by putting other elements into another crystal's structure, and relaxing or resizing it with learned potentials"}, "values": {"mean_charges_e": {"Cs": 0.89, "Ga": 1.96, "Ti": 2.25, "O": -1.27}, "charges_of_unlike_sites_e": {"O1": -1.37, "O2": -1.22, "O3": -1.27, "O4": -1.27, "O5": -1.27}, "mean_basin_volumes_Å3": {"Cs": 37.4, "Ga": 9.0, "Ti": 8.4, "O": 18.6}}, "ground_state": {"method": "r²SCAN", "program": "our DFT code", "energy_above_hull_meV_per_atom": 0, "magnetic_order": "none"}, "notes_on_the_results": {"notes": ["The basins leave out 2% of the cell, where the density is under 0.001 electrons per bohr³.", "The remaining notes are on the crystal's structure and ground state.", "The crystal's relaxation moved far from the starting structure."]}, "run_times": {"this_property": ["Our DFT code, r²SCAN single point with Bader charges (14 atoms, 168 k-points): 19 s on 16 vCPUs (Intel Xeon)."]}}